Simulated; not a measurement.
{"formula": "K2CaSnS4", "space_group": "I-42m", "property": "effective masses", "method": {"name": "r²SCAN+rVV10 without spin–orbit coupling or phonons, as the bare bands' conductivity masses, averaged over each edge's carriers at 300 K", "program": "The DFT code and BoltzTraP2 26.3.1", "known_error": "In our tests against HSE06 with spin–orbit coupling, r²SCAN's mean masses were 8% off for the electrons of 12 semiconductors and 13% off for the holes of nine, which were mostly too light."}, "notes": ["A carrier's mass is the harmonic mean over directions.", "The distance to the next band is the least at one k-point, among the states within 0.1 eV of the edge.", "Coordinates of k are in the reciprocal axes of the conventional cell.", "The remaining notes are on the crystal's structure and ground state.", "The gap in r²SCAN+rVV10 is typically 20 to 30% too narrow, by our tests."], "caution": "Some of these results are doubtful; see the notes after them.", "structure": {"cell": {"a": 7.658, "c": 6.98}, "sites": [["K", "4c", 0, 0.5, 0], ["Ca", "2a", 0, 0, 0], ["Sn", "2b", 0, 0, 0.5], ["S", "8i", 0.1759, 0.1759, 0.2869]], "relaxed_in": "r²SCAN+rVV10", "starting_structure": "a guess, made by putting other elements into a structure that a learned potential had relaxed, and scaling its cell"}, "values": {"electron_mass_mₑ": 0.52, "electron_masses_by_direction_mₑ": {"in the ab plane": 0.56, "along c": 0.46}, "electron_density_of_states_mass_mₑ": 0.49, "effective_density_of_conduction_states_at_300_K_per_cm3": 8.7e+18, "conduction_bottom_at": "Γ", "distance_to_the_next_conduction_band_eV": 1.56, "hole_mass_mₑ": 1.7, "hole_masses_by_direction_mₑ": {"in the ab plane": 1.3, "along c": 4.1}, "hole_density_of_states_mass_mₑ": 2.9, "effective_density_of_valence_states_at_300_K_per_cm3": 1.2e+20, "valence_top_at": "zone-boundary point k = (1, 0, 0)", "distance_to_the_next_valence_band_eV": 0.0}, "ground_state": {"method": "r²SCAN+rVV10", "program": "dft", "energy_above_hull_meV_per_atom": 40, "magnetic_order": "none"}, "notes_on_the_results": {"notes": ["HSE06 puts the valence top near k = (0.16, 0.16, 0), so the holes' masses may differ from these."]}, "run_times": {"this_property": ["r²SCAN+rVV10 single point with band energies, 2 runs (8 atoms, 45 k-points): 13 s (bands at 36 k-points) and 18 s (bands at 43 k-points) on 4 vCPUs (Intel Xeon).", "r²SCAN+rVV10 single point with band energies, 4 runs (8 atoms, 45 k-points): from 11 s to 20 s (both of those: bands at 320 k-points) on 16 vCPUs (Intel Xeon), summing to 64 s.", "BoltzTraP2, band interpolation and Boltzmann transport (8 atoms, 5 bands, 479 irreducible k-points): 13 s on 4 vCPUs (AMD EPYC).", "Together these used 20 vCPU-minutes."]}}